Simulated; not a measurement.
{"property": "local vibrational modes of a defect", "host": "wurtzite AlN", "formula": "AlN", "defect": "an interstitial H paired with an interstitial N", "symbol": "H_i–N_i", "charge": "-2", "space_group_of_the_host": "P6_3mc", "series": ["Local modes of an interstitial H paired with another defect, in wurtzite AlN", "Local modes of H_i–N_i in wurtzite AlN, by charge", "Local modes of H_i–N_i(-2) across hosts"], "method": "Every value is calculated by DFT, and not measured, in the plane-wave PAW program VASP 6.6.1, and is in the meta-GGA r²SCAN unless it's under another method's name. The cell has 160 sites, on the lattice of r²SCAN in our DFT code, with one mean-value k-point, a cutoff of 500 eV and the PAW files Al, H_GW and N_GW_new. Its charge has a uniform background, and its forces no correction for that. Each run began with a rough one in PBEsol, from neutral atoms, whose mismatch in charge can set off a BRMIX warning there. The form and spin that it starts from were the lowest at this charge in HSE06, in a search of many sites, shapes and spins in our DFT code, on an earlier build, in which this charge is stable for some Fermi levels. That leaves out states whose carrier spreads into the host's bands. Such a search misses a lower form in about 4% of cases. r²SCAN relaxed that start, and moved each light atom (H#2 and N#1) by ±0.02 Å along three axes. The other force constants began as the perfect supercell's in r²SCAN, with guessed springs for new bonds. Those that a local mode needs were then calculated, by further moves along it, until at least 95% of it lay along calculated moves. That analysis is by our own code. To compare methods, r²SCAN, the screened hybrid HSE06 and the GGAs PBEsol and RPBE were each set to relax the defect in a cell of 72 sites with one k-point, and to move it there along the highest of those modes, up to three (only the highest of a degenerate set), allowing for a small change in their shape. All keep that one lattice. Each method's own would change its values. There is no dispersion term, spin–orbit coupling, temperature or zero-point expansion of the lattice.", "lab_check": "For modes of H, r²SCAN passed a check against 43 measured lines, mostly stretches, in Si, Ge, III–V and II–VI compounds and oxides. Taking the anharmonic fundamental where one is given, it was 3.3% off on average and 12% at worst, and its changes between defects in one host were 15% off, with the right sign in all 61 that were over 3%. Ten of those stretches have only a harmonic value, which was 5% too high on average. With the same anharmonic shifts, HSE06 was about 4% off (mostly too high), PBEsol 6% (mostly too low) and RPBE 3%. For modes of heavier atoms, r²SCAN passed a check against 45 measured lines in semiconductors, with none in an oxide. It found no mode for one. Its harmonic values of the rest were 2.0% off on average and 9% at worst, and its changes between defects in one host were 8% off, with the right sign in 269 of the 270 that were over 3%. HSE06 was about 2% off, and PBEsol and RPBE 3 to 4% too low. Over both H and heavier atoms, 45 isotope shifts were 4.6% off. Most of the measured lines were read in abstracts, reviews and tables, and no mode in a gap of the host's bands was among them.", "known_error": "Most defects' modes in such crystals differ by under 3% between this cell and a smaller one. But among those for which the smaller was given up, as here, they differed by up to 15%, and no cell larger than this one was tried. Harder PAW files at 950 eV changed 115 defects' modes by 0.5% on average and 7% at most. Moving every atom changed three defects' by at most 0.2%. A mode near a band's edge can count as local in one cell and not in another, and one can be missed if it's weakly localised, above all in a gap, or if it lies mostly on a displaced neighbour. Under 1,000 cm⁻¹ HSE06's values, which come from its forces, are now and then rough. ", "definitions": "A local mode here lies outside the perfect crystal's phonon bands (over 1% above their top, or in a gap and 2.5% clear of them), and has at least 30% of its kinetic energy on the light atoms and their neighbours. The defect's other atoms may have modes of their own, which are given apart, and only where they were calculated and lie over 2% above the bands. The point group is that of the atoms within about 3 Å of the defect, to 0.05 Å. Modes that it makes degenerate are given as one, at their mean, since the cell's shape and its k-points can split them, and can lower the point group too. Wavenumbers are harmonic unless they're called anharmonic, and are for each element's commonest isotope. Whether a mode shows in infrared absorption or Raman scattering isn't calculated. A light atom's force constants and own wavenumbers are with every other atom held, along its three principal axes, and aren't lines of a spectrum. Its quartiles are those of the wavenumbers among which its kinetic energy along that axis is shared once all atoms move. Inside the host's bands these are rough, since they rest mostly on the perfect crystal's force constants, and are no sharp lines. A small v is a vacancy.", "notes": ["A smaller cell, of 72 sites, was tried first and given up. A light atom's bond came out 0.7% off the search's."], "structure_in_r²SCAN": {"shape": "One H lies between the sites, with 3 Al at 1.75 to 1.87 Å. One N lies 0.86 Å from a 4-fold site of N, with 1 N at 1.55 Å and 3 Al at 1.79 to 1.89 Å. Those two atoms are 2.42 Å apart. Of the host's other atoms, these have drawn apart: Al–N from 1.89 to 2.86 Å.", "point_group": "Cs", "atoms_Å": {"N#1": "0.000 0.000 0.000", "H#2": "1.272 -1.633 1.246", "N#3": "-0.771 -1.344 -0.001", "Al#4": "-0.043 -2.728 0.875", "Al#5": "1.560 0.059 0.876", "Al#6": "-1.709 0.093 0.751", "Al#7": "2.849 -2.541 0.815", "Al#8": "-0.148 -0.807 -1.698"}, "largest_force_left_eV/Å": 0.004}, "electrons_in_r²SCAN": {"net_spin_μB": 0, "least_gap_within_one_spin_at_the_k_point_eV": 3.87, "energies_of_other_net_spins_above_it_unrelaxed_with_72_sites_and_one_k_point_eV": {"2 μB": 4.56}}, "top_of_the_host's_phonon_bands_in_r²SCAN": "898 cm⁻¹, from the force constants of a perfect cell of 160 sites. Those lack the long-range field of the longest longitudinal optical waves, which may lie higher, or in a gap. Without that field a gap among the optical bands can also close, and a mode in it then isn't listed.", "local_modes": [{"r²SCAN_wavenumber_cm⁻¹": 1812, "degeneracy": 1, "lies": "102% above the host's phonon bands", "shares_of_its_kinetic_energy": {"H#2": 0.98}, "moves_for_a_longest_of_1": {"H#2": "0.51 0.86 0.00"}, "changes_of_bonds_with_those_moves": {"H#2–Al#4": 0.93, "H#2–Al#5": -0.92}, "direction_of_H#2's_move": "90° from the c axis", "isotopes_in_r²SCAN": [{"change": "D in place of H at H#2", "wavenumber_cm⁻¹": 1297, "shift_cm⁻¹": -514.9, "ratio_of_H's_to_D's": 1.397}], "by_method_with_72_sites_and_one_k_point_cm⁻¹": {"r²SCAN": 1811, "HSE06": 1799, "PBEsol": 1771, "RPBE": 1786}, "methods'_range_as_%_of_their_mean": 2.2}, {"r²SCAN_wavenumber_cm⁻¹": 1381, "degeneracy": 1, "lies": "54% above the host's phonon bands", "shares_of_its_kinetic_energy": {"H#2": 0.94}, "moves_for_a_longest_of_1": {"H#2": "-0.83 0.50 0.24"}, "changes_of_bonds_with_those_moves": {"H#2–Al#4": -0.27, "H#2–Al#5": -0.3, "H#2–Al#7": 1.0}, "direction_of_H#2's_move": "76° from the c axis", "isotopes_in_r²SCAN": [{"change": "D in place of H at H#2", "no_value": "It then mixes with other modes, or no longer counts as local."}], "by_method_with_72_sites_and_one_k_point_cm⁻¹": {"r²SCAN": 1388, "HSE06": 1371, "PBEsol": 1321, "RPBE": 1338}, "methods'_range_as_%_of_their_mean": 4.9}, {"r²SCAN_wavenumber_cm⁻¹": 1200, "degeneracy": 1, "lies": "34% above the host's phonon bands", "shares_of_its_kinetic_energy": {"H#2": 0.92}, "moves_for_a_longest_of_1": {"H#2": "0.22 -0.12 0.97"}, "changes_of_bonds_with_those_moves": {"H#2–Al#4": 0.3, "H#2–Al#5": 0.3}, "direction_of_H#2's_move": "14° from the c axis", "isotopes_in_r²SCAN": [{"change": "D in place of H at H#2", "no_value": "It then mixes with other modes, or no longer counts as local."}], "by_method_with_72_sites_and_one_k_point_cm⁻¹": {"r²SCAN": 1198, "HSE06": 1180, "PBEsol": 1131, "RPBE": 1154}, "methods'_range_as_%_of_their_mean": 5.7}, {"r²SCAN_wavenumber_cm⁻¹": 1026, "degeneracy": 1, "lies": "14% above the host's phonon bands", "shares_of_its_kinetic_energy": {"N#1": 0.41, "N#3": 0.4, "Al#5": 0.05, "Al#4": 0.05}, "moves_for_a_longest_of_1": {"N#1": "0.83 0.48 0.27", "H#2": "0.39 -0.23 0.54", "N#3": "-0.01 -0.95 0.27", "Al#4": "-0.14 0.15 -0.13", "Al#5": "-0.21 0.04 -0.13", "Al#6": "-0.13 0.07 0.05", "Al#8": "0.00 0.00 -0.12"}, "changes_of_bonds_with_those_moves": {"H#2–Al#4": 0.3, "H#2–Al#5": 0.31, "H#2–Al#7": -0.3, "N#1–N#3": 1.66, "N#1–Al#5": -1.12, "N#1–Al#6": 0.77, "N#1–Al#8": 0.62}, "direction_of_N#1's_move": "74° from the c axis", "isotopes_in_r²SCAN": [{"change": "¹⁵N in place of ¹⁴N at N#1", "wavenumber_cm⁻¹": 1012, "shift_cm⁻¹": -13.5}, {"change": "¹⁵N in place of ¹⁴N at N#3", "wavenumber_cm⁻¹": 1013, "shift_cm⁻¹": -13.0}]}], "light_atoms_in_r²SCAN": [{"atom": "H#2", "neighbours_Å": {"Al#4": 1.751, "Al#5": 1.755, "Al#7": 1.871}, "principal_axes": [{"axis": "-0.51 -0.86 0.00", "force_constant_eV/Å²": 11.9, "own_wavenumber_cm⁻¹": 1796, "quartiles_cm⁻¹": [1810, 1810, 1810]}, {"axis": "-0.84 0.50 0.22", "force_constant_eV/Å²": 6.76, "own_wavenumber_cm⁻¹": 1350, "quartiles_cm⁻¹": [1380, 1380, 1380]}, {"axis": "0.19 -0.11 0.97", "force_constant_eV/Å²": 5.08, "own_wavenumber_cm⁻¹": 1170, "quartiles_cm⁻¹": [1200, 1200, 1200]}], "harmonic_zero_point_energy_saved_by_D_meV": 78}, {"atom": "N#1", "neighbours_Å": {"N#3": 1.55, "Al#5": 1.79, "Al#6": 1.869, "Al#8": 1.886}, "principal_axes": [{"axis": "-0.88 -0.31 -0.36", "force_constant_eV/Å²": 37.2, "own_wavenumber_cm⁻¹": 849, "quartiles_cm⁻¹": [660, 880, 1030]}, {"axis": "-0.47 0.60 0.65", "force_constant_eV/Å²": 18.0, "own_wavenumber_cm⁻¹": 591, "quartiles_cm⁻¹": [460, 540, 750]}, {"axis": "-0.01 -0.74 0.67", "force_constant_eV/Å²": 16.2, "own_wavenumber_cm⁻¹": 561, "quartiles_cm⁻¹": [410, 520, 650]}]}], "bonds_by_method_with_72_sites_and_one_k_point_Å": {"mean from H#2 to Al#4 and Al#5": {"r²SCAN": 1.755, "HSE06": 1.761, "PBEsol": 1.764, "RPBE": 1.759}, "N#1–N#3": {"r²SCAN": 1.546, "HSE06": 1.521, "PBEsol": 1.537, "RPBE": 1.557}}, "host_crystal": {"primitive_cell_Å": ["3.1071 0.0000 0.0000", "-1.5536 2.6908 0.0000", "0.0000 0.0000 4.9789"], "supercell_matrices": {"160 sites": [[-4, 0, 0], [1, -2, 2], [2, 5, 0]], "72 sites": [[-3, -1, -1], [3, 1, -1], [0, -3, 1]]}}, "run_times": ["r²SCAN relaxation, force constants and local modes, in VASP, in the small cell (74 atoms): 2,200 s on 16 vCPUs (Intel Xeon).", "r²SCAN relaxation, force constants and local modes, in VASP, in the main cell (162 atoms): 6,933 s on 16 vCPUs (AMD EPYC).", "r²SCAN relaxation and displacements, in VASP, in the small cell (74 atoms): 527 s on 16 vCPUs (Intel Xeon).", "HSE06 relaxation and displacements, in VASP, in the small cell (74 atoms): 1,266 s on 16 vCPUs (AMD EPYC).", "PBEsol relaxation and displacements, in VASP, in the small cell (74 atoms): 173 s on 16 vCPUs (AMD EPYC).", "RPBE relaxation and displacements, in VASP, in the small cell (74 atoms): 171 s on 16 vCPUs (AMD EPYC).", "r²SCAN single point at another spin, in VASP, in the small cell (74 atoms): 137 s on 16 vCPUs (AMD EPYC)."]}